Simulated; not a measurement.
{"formula": "Pb4GdSb3O13", "space_group": "R3m", "property": "Bader charges", "method": {"name": "r²SCAN, with Bader's analysis of the density", "program": "our DFT code", "known_error": "In our tests on over 100 crystals, our DFT code's and VASP's mean charges of an element differed by 0.01 e in the median, and by about 0.3 e at most, in perchlorates, where our DFT code's match a calculation with all the electrons."}, "notes": ["Sites are numbered by element in the order of the structure's list, and are given only where an element's atoms differ by 0.05 e or more.", "A Bader charge is not an oxidation state: in a salt it's usually smaller, and in an alloy it also counts how the atoms share the space.", "Our own script averages the atoms' charges, and gives any maximum of the density on a bond between two like atoms of a non-metal or metalloid to those atoms.", "The values leave out spin–orbit coupling.", "The remaining notes are on the crystal's structure and ground state.", "The gap in r²SCAN is typically 20 to 30% too narrow, by our tests.", "With spin–orbit coupling a gap in r²SCAN is usually too narrow, so it needn't be nearer the real one than the gap without.", "r²SCAN can choose the wrong magnetic order, or give one to a crystal that really has none."], "caution": "The crystal's structure or ground state is in some doubt; see the notes after the results.", "values": {"mean_charges_e": {"Pb": 1.39, "Gd": 2.2, "Sb": 3.09, "O": -1.31}, "charges_of_unlike_sites_e": {"O1": -1.21, "O2": -1.32, "O3": -1.32, "O4": -1.32, "O5": -1.32}, "mean_basin_volumes_Å3": {"Pb": 22.2, "Gd": 14.3, "Sb": 9.0, "O": 13.8}}, "structure": {"cell": {"a": 7.573, "c": 18.729}, "sites": [["Pb", "3a", 0, 0, 0], ["Pb", "9b", 0.1648, 0.8352, 0.83], ["Gd", "3a", 0, 0, 0.4983], ["Sb", "9b", 0.1672, 0.8328, 0.3317], ["O", "3a", 0, 0, 0.8781], ["O", "9b", 0.1309, 0.8691, 0.6789], ["O", "9b", 0.1512, 0.8488, 0.436], ["O", "9b", 0.1869, 0.8131, 0.2289], ["O", "9b", 0.2023, 0.7977, 0.9856]], "relaxed_in": "r²SCAN", "starting_structure": "a guess, made by putting other elements into another crystal's structure, and relaxing or resizing it with learned potentials"}, "ground_state": {"method": "r²SCAN", "program": "our DFT code", "energy_above_hull_meV_per_atom": 0, "magnetic_order": "ferromagnetic", "kind_of_order_is_decided_in_this_method": false}, "notes_on_the_results": {"notes": ["The remaining notes are on the crystal's structure and ground state.", "The magnetic order is undecided, since the lowest states are too close to rank with confidence. The spins lie 7.6 Å or more apart and hardly couple, so they would be paramagnetic at all but the lowest temperatures."]}, "run_times": {"this_property": ["Our DFT code, r²SCAN single point with Bader charges (21 atoms, 128 k-points, spin-polarised): 32 s on 16 vCPUs (AMD EPYC)."]}}